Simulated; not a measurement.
{"series": "Wet etching by HF₂⁻, with 3 further water molecules: Si(OH)–GeH₃, with SiH₃ or GeH₃ on the centre", "what_changes": "the number of GeH₃ groups on the centre", "about": "These values are gathered from the members' own records, and the series may have further members that aren't given here. A pair of members is compared in the methods that have both. The methods disagree on it if two put it in opposite orders, each by more than any stated margin, and it's otherwise too close to tell if one is within that margin. Signs are counted likewise. A percentage is null where the mean size is within the margin. Agreement between methods doesn't show that they're right.", "quantities": [{"quantity": "the free-energy barrier at 25 °C, in kJ/mol, as the largest rise from the separate reactants, their complex or an intermediate", "methods_and_checks": ["Each cluster is a free molecule, whose name gives the bond that breaks after a dash, or as atoms 1 and 2 of its SMILES, and one step's rate isn't a film's etch rate. The functionals' values are def2-TZVPD single points by PySCF 2.15.1, in SMD water unless another continuum is named, on B3LYP-D4's structures, which a learned potential proposed, and with B3LYP-D4's vibrations. Any CCSD(T) is Psi4 1.11's DLPNO, with MP2's correction to the basis limit and ωB97M-V's solvation. The separate reactants are the cluster alone, and the etchant with its waters, each at 1 mol/L but for water, which is pure. Every method's barrier is along the path whose top is the lowest found by ωB97M-V, though it may start from a minimum beside that path, and every method's highest free energy is on that same path, which needn't be the lowest by the other methods. These calculations missed their check against measurements. ωB97M-V's barriers are 13 kJ/mol (17%) off on average for molecules in water, and order 49 of 53 clearly different pairs rightly, but its differences are about as far off as the measured ones are large. Against films' etch rates it's 27 kJ/mol (30%) off for Si, Ge and their compounds, and 44 (54%) too low for metals' oxides. It orders only 24 of 35 clear pairs of films rightly, and wrongly makes nitride faster than silica in dilute HF, and Ge slower than Si in H₂O₂."], "members": [{"member": "Si(SiH₃)₂(OH)–GeH₃", "note": "Associative.", "ωB97M-V": 59.1, "PBE0-D3(BJ)": 61.4, "r²SCAN-D4": 49.5, "LC-ωPBE-D3(BJ)": 77.2, "ωB97M-V in C-PCM": 51.6}, {"member": "Si(GeH₃)(SiH₃)(OH)–GeH₃", "note": "Associative.", "ωB97M-V": 66.2, "PBE0-D3(BJ)": 70.5, "r²SCAN-D4": 62.3, "LC-ωPBE-D3(BJ)": 91.6, "ωB97M-V in C-PCM": 59.6}, {"member": "Si(GeH₃)₂(OH)–GeH₃", "note": "Associative. Its record lists a doubt.", "ωB97M-V": 75.8, "PBE0-D3(BJ)": 73.8, "r²SCAN-D4": 60.4, "LC-ωPBE-D3(BJ)": 94.7, "ωB97M-V in C-PCM": 67.9}], "agreement": {"margin": 4.0, "all methods": {"on_each_member's_sign": {"agree": 3, "disagree": 0}, "on_each_pair's_order": {"agree": 2, "disagree": 0, "too_close_to_tell": 1}}, "PBE0-D3(BJ) against ωB97M-V": {"on_each_member's_sign": {"agree": 3, "disagree": 0}, "on_each_pair's_order": {"agree": 2, "disagree": 0, "too_close_to_tell": 1}, "mean_difference": 1.53, "mean_absolute_difference_as_percent_of_the_mean_size": 4.3, "mean_absolute_difference_in_changes_between_members_as_percent_of_their_mean_size": 37.7}, "r²SCAN-D4 against ωB97M-V": {"on_each_member's_sign": {"agree": 3, "disagree": 0}, "on_each_pair's_order": {"agree": 2, "disagree": 0, "too_close_to_tell": 1}, "mean_difference": -9.63, "mean_absolute_difference_as_percent_of_the_mean_size": 14.4, "mean_absolute_difference_in_changes_between_members_as_percent_of_their_mean_size": 68.9}, "LC-ωPBE-D3(BJ) against ωB97M-V": {"on_each_member's_sign": {"agree": 3, "disagree": 0}, "on_each_pair's_order": {"agree": 2, "disagree": 0, "too_close_to_tell": 1}, "mean_difference": 20.8, "mean_absolute_difference_as_percent_of_the_mean_size": 31.0, "mean_absolute_difference_in_changes_between_members_as_percent_of_their_mean_size": 43.7}, "ωB97M-V in C-PCM against ωB97M-V": {"on_each_member's_sign": {"agree": 3, "disagree": 0}, "on_each_pair's_order": {"agree": 3, "disagree": 0}, "mean_difference": -7.33, "mean_absolute_difference_as_percent_of_the_mean_size": 10.9, "mean_absolute_difference_in_changes_between_members_as_percent_of_their_mean_size": 7.8}}}, {"quantity": "the path's highest free energy above the separate reactants at 25 °C, in kJ/mol", "methods_and_checks": ["Each cluster is a free molecule, whose name gives the bond that breaks after a dash, or as atoms 1 and 2 of its SMILES, and one step's rate isn't a film's etch rate. The functionals' values are def2-TZVPD single points by PySCF 2.15.1, in SMD water unless another continuum is named, on B3LYP-D4's structures, which a learned potential proposed, and with B3LYP-D4's vibrations. Any CCSD(T) is Psi4 1.11's DLPNO, with MP2's correction to the basis limit and ωB97M-V's solvation. The separate reactants are the cluster alone, and the etchant with its waters, each at 1 mol/L but for water, which is pure. Every method's barrier is along the path whose top is the lowest found by ωB97M-V, though it may start from a minimum beside that path, and every method's highest free energy is on that same path, which needn't be the lowest by the other methods. These calculations missed their check against measurements. ωB97M-V's barriers are 13 kJ/mol (17%) off on average for molecules in water, and order 49 of 53 clearly different pairs rightly, but its differences are about as far off as the measured ones are large. Against films' etch rates it's 27 kJ/mol (30%) off for Si, Ge and their compounds, and 44 (54%) too low for metals' oxides. It orders only 24 of 35 clear pairs of films rightly, and wrongly makes nitride faster than silica in dilute HF, and Ge slower than Si in H₂O₂."], "members": [{"member": "Si(SiH₃)₂(OH)–GeH₃", "ωB97M-V": 59.1, "PBE0-D3(BJ)": 61.4, "r²SCAN-D4": 49.5, "LC-ωPBE-D3(BJ)": 77.2, "ωB97M-V in C-PCM": 51.6}, {"member": "Si(GeH₃)(SiH₃)(OH)–GeH₃", "ωB97M-V": 66.2, "PBE0-D3(BJ)": 70.5, "r²SCAN-D4": 62.3, "LC-ωPBE-D3(BJ)": 91.6, "ωB97M-V in C-PCM": 59.6}, {"member": "Si(GeH₃)₂(OH)–GeH₃", "ωB97M-V": 75.8, "PBE0-D3(BJ)": 73.8, "r²SCAN-D4": 60.4, "LC-ωPBE-D3(BJ)": 94.7, "ωB97M-V in C-PCM": 67.9}], "agreement": {"margin": 4.0, "all methods": {"on_each_member's_sign": {"agree": 3, "disagree": 0}, "on_each_pair's_order": {"agree": 2, "disagree": 0, "too_close_to_tell": 1}}, "PBE0-D3(BJ) against ωB97M-V": {"on_each_member's_sign": {"agree": 3, "disagree": 0}, "on_each_pair's_order": {"agree": 2, "disagree": 0, "too_close_to_tell": 1}, "mean_difference": 1.53, "mean_absolute_difference_as_percent_of_the_mean_size": 4.3, "mean_absolute_difference_in_changes_between_members_as_percent_of_their_mean_size": 37.7}, "r²SCAN-D4 against ωB97M-V": {"on_each_member's_sign": {"agree": 3, "disagree": 0}, "on_each_pair's_order": {"agree": 2, "disagree": 0, "too_close_to_tell": 1}, "mean_difference": -9.63, "mean_absolute_difference_as_percent_of_the_mean_size": 14.4, "mean_absolute_difference_in_changes_between_members_as_percent_of_their_mean_size": 68.9}, "LC-ωPBE-D3(BJ) against ωB97M-V": {"on_each_member's_sign": {"agree": 3, "disagree": 0}, "on_each_pair's_order": {"agree": 2, "disagree": 0, "too_close_to_tell": 1}, "mean_difference": 20.8, "mean_absolute_difference_as_percent_of_the_mean_size": 31.0, "mean_absolute_difference_in_changes_between_members_as_percent_of_their_mean_size": 43.7}, "ωB97M-V in C-PCM against ωB97M-V": {"on_each_member's_sign": {"agree": 3, "disagree": 0}, "on_each_pair's_order": {"agree": 3, "disagree": 0}, "mean_difference": -7.33, "mean_absolute_difference_as_percent_of_the_mean_size": 10.9, "mean_absolute_difference_in_changes_between_members_as_percent_of_their_mean_size": 7.8}}}]}